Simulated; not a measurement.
{"material": "perovskite BaTiO₃ with 3 Y for Ba and 3 Al for Ti in 8 formula units, with its cations in a quasi-random order, stress-free", "wanted": "its energy against competing phases", "series": ["perovskite ATiO₃ with 3 Y for A and 3 Al for Ti in 8 formula units, with its cations in a quasi-random order, stress-free: A changes", "perovskite BaTiO₃ with 3 M for Ba and 3 Al for Ti in 8 formula units, with its cations in a quasi-random order, stress-free: M changes", "perovskite BaTiO₃ with n times 1 Y for Ba and 1 Al for Ti, with its cations in a quasi-random order, stress-free: the share changes"], "method": "Plane-wave PAW DFT in VASP 6.6.1 (a patched build, r10), at 0 K and without spin, in a neutral periodic cell, Ba₅Y₃Ti₅Al₃O₂₄. It has a cutoff of 600 eV, mostly the GW potentials, a correction for Pulay stress, and 8 k-points, moved a quarter of a step off Γ. Its cations' order is the one in that cell whose pair correlations are nearest to a random alloy's. The learned potential PET-MAD searched for distortions from 34 shaken starts, and PBEsol relaxed its lowest 3 minima and went on from the lowest. As the cell repeats, its added Y and Al atoms form endless sheets of sites under 4 Å apart. Each functional relaxed the atoms and the lattice itself, and went on downhill wherever a vibration at Γ was unstable, alone or with a strain, whose stiffness was taken from the learned potential. So only distortions with this cell's period were tried. Each other phase has its own search and relaxations, in a cell and on a k-mesh of its own. HSE06's energies are for the r²SCAN+rVV10 structures, as PBEsol's on a fine k-mesh plus the hybrid's change from it on a coarse one.", "definitions": "A formula unit is that of the undoped host, BaTiO₃, with its share of any added or missing atoms. Energies have no zero-point or thermal part, and no surfaces. A cell's framework is the bonds of the cations on Ti's sites, up to 1.3 times each one's mean length. The cell counts as its phase while it keeps most of the ideal framework's bonds, gains few others, and keeps roughly its shape, so it may be tilted, distorted, or rebuilt around a dopant. Coordinations are Hoppe's effective ones. Other compounds of these elements, which weren't tried, may lie lower.", "known_errors": ["These energies have no check against measurements for such oxides.", "In four cases, finer k-meshes moved these energies by up to 1.5 meV per formula unit (6% of that difference), and HSE06's by up to 4 meV (1% of that one).", "A doped cell is one arrangement, and not an average over them. So the arrangement, and the cell's shape, can decide the sign of a change, and of a trend with the share.", "The learned potential slightly favours polar forms. Of the first 135 cells that were searched again from another seed, two ended lower, by 1 and 4 meV per formula unit. "], "a_formula_unit_could_split_into": {"perovskite BaTiO₃": 0.625, "perovskite YAlO₃": 0.375}, "its energy over the compounds into which it could split, in meV per formula unit": {"r²SCAN+rVV10": 424.2, "PBEsol": 383.3, "LDA": 386.8, "HSE06": 420.3, "methods_agree_on_the_sign": "yes"}, "each_phase_in_r²SCAN+rVV10": {"perovskite": {"space_group": "P1", "a_b_c_A": [3.892, 3.904, 3.877], "volume_per_formula_unit_A3": 58.91, "mean_bond_A_and_coordination": {"Ba": [2.776, 11.3], "Y": [2.486, 8.5], "Ti": [1.952, 5.7], "Al": [1.945, 6.0]}, "framework's_bonds": {"ideal": 48, "lost": 0, "new": 0}, "largest_shift_from_an_ideal_site_A": 0.4, "HSE06_gap_eV": 3.68}, "perovskite BaTiO₃": {"space_group": "R3m", "a_b_c_A": [4.005, 4.005, 4.007], "volume_per_formula_unit_A3": 64.27, "mean_bond_A_and_coordination": {"Ba": [2.829, 11.9], "Ti": [1.952, 5.1]}, "framework's_bonds": {"ideal": 24, "lost": 0, "new": 0}, "largest_shift_from_an_ideal_site_A": 0.19, "HSE06_gap_eV": 3.87}, "perovskite YAlO₃": {"space_group": "Pnma", "a_b_c_A": [3.705, 3.705, 3.681], "volume_per_formula_unit_A3": 50.53, "mean_bond_A_and_coordination": {"Y": [2.368, 7.5], "Al": [1.902, 6.0]}, "framework's_bonds": {"ideal": 24, "lost": 0, "new": 0}, "largest_shift_from_an_ideal_site_A": 0.45, "HSE06_gap_eV": 7.38}}, "run_times": ["a search with the learned potential PET-MAD, 3 runs (20 to 40 atoms): 81 to 175 s each on 16 vCPUs (AMD EPYC, Intel Xeon).", "PBEsol relaxation in VASP, 4 runs (40 atoms): 353 to 933 s each on 32 vCPUs (AMD EPYC, Intel Xeon).", "PBEsol forces on displaced atoms in VASP, 13 runs (40 atoms): 1,217 to 2,255 s each on 32 vCPUs (AMD EPYC, Intel Xeon).", "r²SCAN+rVV10 relaxation in VASP, 2 runs (40 atoms): 813 to 2,224 s each on 32 vCPUs (AMD EPYC).", "PBEsol permittivity and Born charges by perturbation theory in VASP, 2 runs (40 atoms): 1,726 to 2,339 s each on 32 vCPUs (AMD EPYC).", "r²SCAN+rVV10 forces on displaced atoms in VASP, 6 runs (40 atoms): 737 to 1,759 s each on 32 vCPUs (AMD EPYC, Intel Xeon).", "r²SCAN+rVV10 relaxation under constant forces in VASP, 5 runs (40 atoms): 929 to 2,165 s each on 32 vCPUs (AMD EPYC, Intel Xeon).", "r²SCAN+rVV10 levels on a fine mesh in VASP (40 atoms): 715 s on 32 vCPUs (AMD EPYC).", "PBEsol relaxation under constant forces in VASP, 2 runs (40 atoms): 573 to 826 s each on 32 vCPUs (AMD EPYC).", "PBEsol levels on a fine mesh in VASP, 2 runs (40 atoms): 484 to 637 s each on 32 vCPUs (AMD EPYC).", "LDA relaxation in VASP (40 atoms): 416 s on 32 vCPUs (AMD EPYC).", "LDA forces on displaced atoms in VASP, 4 runs (40 atoms): 293 to 1,190 s each on 32 vCPUs (AMD EPYC).", "LDA permittivity and Born charges by perturbation theory in VASP (40 atoms): 1,454 s on 32 vCPUs (Intel Xeon).", "LDA relaxation under constant forces in VASP, 2 runs (40 atoms): 412 to 568 s each on 32 vCPUs (AMD EPYC, Intel Xeon).", "LDA levels on a fine mesh in VASP (40 atoms): 662 s on 32 vCPUs (AMD EPYC).", "HSE06 single point in VASP, 3 runs (20 to 40 atoms): 238 to 917 s each on 32 vCPUs (AMD EPYC, Intel Xeon).", "dielectric-dependent hybrid single point in VASP (40 atoms): 971 s on 32 vCPUs (Intel Xeon).", "PBEsol relaxation in VASP, 6 runs (20 atoms): 72 to 265 s each on 16 vCPUs (AMD EPYC, Intel Xeon).", "PBEsol forces on displaced atoms in VASP, 4 runs (20 atoms): 243 to 845 s each on 16 vCPUs (AMD EPYC, Intel Xeon).", "r²SCAN+rVV10 relaxation in VASP, 2 runs (20 atoms): 420 to 628 s each on 16 vCPUs (AMD EPYC).", "PBEsol permittivity and Born charges by perturbation theory in VASP, 2 runs (20 atoms): 324 to 1,120 s each on 16 vCPUs (AMD EPYC, Intel Xeon).", "r²SCAN+rVV10 forces on displaced atoms in VASP, 4 runs (20 atoms): 353 to 859 s each on 16 vCPUs (AMD EPYC, Intel Xeon).", "LDA relaxation in VASP, 2 runs (20 atoms): 111 to 174 s each on 16 vCPUs (AMD EPYC, Intel Xeon).", "LDA forces on displaced atoms in VASP, 2 runs (20 atoms): 150 to 547 s each on 16 vCPUs (AMD EPYC, Intel Xeon).", "PBEsol levels on a fine mesh in VASP, 2 runs (20 atoms): 95 to 291 s each on 16 vCPUs (AMD EPYC)."]}